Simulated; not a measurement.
{"material": "Cmc2₁ Bi₂SiO₅(100) on Pa-3 PtP₂(110)", "family": "junctions of semiconductors and insulators", "design": {"substrate": "PtP2", "film": "Bi2SiO5", "fit": 1}, "method": "One abrupt interface between two stoichiometric slabs in vacuum, at 0 K, with the film strained to the substrate. Indices are on the axes of each space group's standard setting. Each crystal was relaxed beforehand in r²SCAN+rVV10 in VASP. The learned potential PET-MAD ranked its faces and endings, and with D3 chose the arrangement, and but for magnetic metals and some other magnets set the film's thinning and inner displacements and each slab's far face, which DFT holds as they are. r²SCAN+rVV10 in our DFT code (PAW, 480 eV, dipole correction) relaxed up to 6 Å on each side of the interface, and the same atoms of each slab alone, for up to three pairs of endings. The values are those of the pair with the highest work of separation less the cost of its two cuts, which is the potential's less what the bare slabs gain in DFT. Band edges are those of the unstrained bulk crystals in HSE06, plus any spin–orbit shift, lined up by the atoms' potentials in each slab's middle, and followed to the interface along any field there. The spin–orbit shifts of PtP₂ and Bi₂SiO₅ are HSE06's own, on that build. They're how far the whole zone's edges move, against the mean potential, when the coupling is turned on.", "check_against_measurements": {"summary": "The valence offsets were compared with published measurements on 103 pairs, whatever face was measured, and the conduction offsets on 40, many of them derived from measured gaps. They were 0.91 and 0.93 eV off (root mean square). Half of the valence offsets were within 0.38 eV, but 19 missed by over 1 eV, and the worst by 3.9 eV. Sorted afterwards, those with a face that is said to be made neutral by a partly filled plane, or with a warning of a field, did no better than predicting no change, and those with a gap of over 6 eV were about 1.2 eV off. The work and the dipole are unchecked. About a fifth of the library was added after this comparison: most of its magnets, ordered alloys and semimetals, every crystal of over 24 atoms, and those with Pr, Nd or a noble gas.", "properties": {"valence offset": {"bar": "missed, with a mean error in a change of 0.92 eV, against a bar of 0.35 and 1.76 for predicting no change", "least_change_taken_as_resolved": "0.95 eV"}, "conduction offset": {"bar": "missed, with a mean error in a change of 0.70 eV, against a bar of 0.35 and 1.42 for predicting no change", "least_change_taken_as_resolved": "0.95 eV"}}}, "known_limit": "Our DFT code often warns that a k-mesh, which is shifted off Γ, lacks the crystal's symmetry. For 107 bulk crystals with that warning, the HSE06 gaps were within 0.1 eV of VASP's. Its effect on the slabs is untested.", "warnings": ["Nothing tests how far the two crystals would react in time, or whether this interface could be grown. Other faces, endings or oxygen contents can give very different values."], "caution": "Some of these results are doubtful; see the notes after them.", "substrate": {"formula": "PtP2", "space_group": "Pa-3", "lattice_lengths_A": [5.713, 5.713, 5.713], "face": "(110)", "cells_in_the_ending": 1, "outer_planes_before_relaxing": "P, Pt₂P₂ at 0.9 Å, P₂ at 1.9 Å, Pt₂P₂ at 2.9 Å (the cut goes through a plane of P₂, and leaves it partly filled, with P)", "on_the_relaxed_bare_face": "each element's outermost atom lies at a depth of 0.0 Å for P and 1.0 Å for Pt", "hse06_gap_eV": 1.72, "r2scan_rvv10_gap_without_spin_orbit_coupling_eV": 1.41, "spin_orbit_coupling_included": true, "bare_ionisation_energy_eV": 5.8, "bare_electron_affinity_eV": 4.08}, "film": {"formula": "Bi2SiO5", "space_group": "Cmc2_1", "lattice_lengths_A": [15.134, 5.467, 5.31], "face": "(100)", "cells_in_the_ending": 1, "outer_planes_before_relaxing": "O₂, Bi₂ at 1.3 Å, O₂ at 2.4 Å (the cut goes through a plane of O₄, and leaves it partly filled, with O₂)", "on_the_relaxed_bare_face": "each element's outermost atom lies at a depth of 0.0 Å for O, 1.1 Å for Bi and 3.6 Å for Si", "note": "The lattice lengths are the unstrained crystal's, and the bare levels the strained film's.", "hse06_gap_eV": 3.65, "r2scan_rvv10_gap_without_spin_orbit_coupling_eV": 3.26, "spin_orbit_coupling_included": true, "bare_ionisation_energy_eV": null, "bare_electron_affinity_eV": null}, "fit": "3 cells of Bi₂SiO₅(100) on 2 of PtP₂(110), with [010] along [001], in 92.3 Å² and 276 atoms; the film is strained by +4.5% and +1.4% in the plane and −2.5% along its normal", "values": {"valence_offset_eV": -2.2, "conduction_offset_eV": -0.28, "work_of_separation_J_per_m2": 1.91, "shortest_distance_across_A": 1.54, "interface_dipole_eV": null, "alignment": "staggered (type II), with the lower conduction edge in Bi₂SiO₅ and the higher valence edge in PtP₂"}, "standard_errors": {}, "definitions": {"valence_offset_eV": "The film's valence edge less the substrate's.", "conduction_offset_eV": "The film's conduction edge less the substrate's.", "work_of_separation_J_per_m2": "The energy to part the interface into two relaxed slabs, with the film still strained.", "shortest_distance_across_A": "The shortest distance between an atom of the substrate and one of the film.", "interface_dipole_eV": "How far joining raises the film's levels against the substrate's, from where a common vacuum level puts them."}, "search": ["the learned potential PET-MAD, with D3's dispersion, relaxed 32 placings, and has a work of separation of 1.99 J/m² for this one", "PtP₂ ends, before relaxing and in one cell of its face, in P, Pt₂P₂ at 0.9 Å, P₂ at 1.9 Å, Pt₂P₂ at 2.9 Å (the cut goes through a plane of P₂, and leaves it partly filled, with P)", "Bi₂SiO₅ ends, before relaxing and in one cell of its face, in O₂, Bi₂ at 1.3 Å, O₂ at 2.4 Å (the cut goes through a plane of O₄, and leaves it partly filled, with O₂)"], "other_endings": [], "bonding": "shortest distance across 1.54 Å (O–P, the film's atom first); contacts within 1.17 times their covalent radii and 0.7 Å of both atoms' shortest: O–P 7.6 per nm² at 1.54–1.71 Å, O–Pt 1.1 per nm² at 2.32 Å, Bi–Pt 5.4 per nm² at 2.71–2.83 Å", "structure": {"cell_A": [[5.713, 0.0, 0.0], [0.0, 16.158, 0.0], [0.0, 0.0, 60.48]], "symbols": "P Pt Pt P P P P Pt Pt P P P P Pt Pt P P P P Pt Pt P P P P Pt Pt P P P P Pt Pt P P P P Pt Pt P P P P Pt Pt P P P P Pt Pt P P P P Pt Pt P P P P Pt Pt P P P P Pt Pt P P P P Pt Pt P P P P Pt Pt P P P P Pt Pt P P P P Pt Pt P P P P Pt Pt P P P P Pt Pt P P P P Pt Pt P P P P Pt Pt P P P P Pt Pt P P P P Pt Pt P P P O O Bi Bi O O Si Si O O O O Bi Bi O O O O Bi Bi O O Si Si O O O O Bi Bi O O O O Bi Bi O O Si Si O O O O Bi Bi O O O O Bi Bi O O Si Si O O O O Bi Bi O O O O Bi Bi O O Si Si O O O O Bi Bi O O O O Bi Bi O O Si Si O O O O Bi Bi O O O O Bi Bi O O Si Si O O O O Bi Bi O O O O Bi Bi O O Si Si O O O O Bi Bi O O O O Bi Bi O O Si Si O O O O Bi Bi O O", "substrate_atoms": 132, "positions_from_the_learned_potential_A": [[3.56, 0.91, 7.74], [0.05, 3.97, 8.73], [5.61, 0.21, 8.7], [2.21, 4.77, 8.45], [3.59, 3.02, 8.68], [2.2, 0.08, 9.34], [5.08, 6.11, 9.51], [2.84, 2.01, 10.71], [2.87, 6.04, 10.47], [5.06, 1.16, 10.69], [0.66, 2.87, 10.62], [0.62, 6.07, 11.36], [3.48, 4.07, 11.7], [5.71, 16.13, 12.6], [5.71, 4.06, 12.58], [2.22, 0.84, 12.64], [3.48, 7.16, 12.56], [2.23, 4.04, 13.48], [5.08, 2.02, 13.72], [2.86, 6.06, 14.61], [2.86, 2.02, 14.61], [5.08, 5.17, 14.61], [0.63, 6.95, 14.61], [0.63, 2.02, 15.5], [3.48, 0.0, 15.74], [0.0, 4.04, 16.63], [0.0, 0.0, 16.63], [2.23, 4.93, 16.63], [3.48, 3.15, 16.63], [2.23, 0.0, 17.52], [5.08, 6.06, 17.76], [2.86, 2.02, 18.65], [2.86, 6.06, 18.65], [5.08, 1.13, 18.65], [0.63, 2.91, 18.65], [0.63, 6.06, 19.54], [3.48, 4.04, 19.78], [0.0, 0.0, 20.67], [0.0, 4.04, 20.67], [2.23, 0.89, 20.67], [3.48, 7.19, 20.67], [2.23, 4.04, 21.56], [5.08, 2.02, 21.8], [2.86, 6.06, 22.69], [2.86, 2.02, 22.69], [5.08, 5.17, 22.69], [0.63, 6.95, 22.69], [0.63, 2.02, 23.58], [3.48, 0.0, 23.82], [0.0, 4.04, 24.71], [5.71, 16.15, 24.71], [2.24, 4.94, 24.74], [3.5, 3.18, 24.69], [2.22, 16.13, 25.58], [5.1, 6.06, 25.89], [2.87, 2.01, 26.66], [2.86, 6.07, 26.82], [5.09, 1.1, 26.73], [0.64, 2.87, 26.67], [0.63, 6.0, 27.68], [3.55, 4.02, 27.92], [5.71, 0.02, 28.69], [0.04, 3.94, 28.72], [2.18, 0.82, 28.51], [3.47, 7.31, 28.85], [2.1, 3.58, 29.48], [3.56, 8.99, 7.74], [0.05, 12.05, 8.73], [5.61, 8.29, 8.7], [2.21, 12.85, 8.45], [3.59, 11.1, 8.68], [2.2, 8.16, 9.34], [5.08, 14.19, 9.51], [2.84, 10.09, 10.71], [2.87, 14.12, 10.47], [5.06, 9.24, 10.69], [0.66, 10.95, 10.62], [0.62, 14.15, 11.36], [3.48, 12.15, 11.7], [5.71, 8.06, 12.6], [5.71, 12.14, 12.58], [2.22, 8.92, 12.64], [3.48, 15.24, 12.56], [2.23, 12.12, 13.48], [5.08, 10.1, 13.72], [2.86, 14.14, 14.61], [2.86, 10.1, 14.61], [5.08, 13.25, 14.61], [0.63, 15.03, 14.61], [0.63, 10.1, 15.5], [3.48, 8.08, 15.74], [0.0, 12.12, 16.63], [0.0, 8.08, 16.63], [2.23, 13.01, 16.63], [3.48, 11.23, 16.63], [2.23, 8.08, 17.52], [5.08, 14.14, 17.76], [2.86, 10.1, 18.65], [2.86, 14.14, 18.65], [5.08, 9.21, 18.65], [0.63, 10.99, 18.65], [0.63, 14.14, 19.54], [3.48, 12.12, 19.78], [0.0, 8.08, 20.67], [0.0, 12.12, 20.67], [2.23, 8.97, 20.67], [3.48, 15.27, 20.67], [2.23, 12.12, 21.56], [5.08, 10.1, 21.8], [2.86, 14.14, 22.69], [2.86, 10.1, 22.69], [5.08, 13.25, 22.69], [0.63, 15.03, 22.69], [0.63, 10.1, 23.58], [3.48, 8.08, 23.82], [5.7, 12.12, 24.69], [5.71, 8.06, 24.72], [2.22, 13.02, 24.72], [3.48, 11.25, 24.69], [2.22, 8.05, 25.59], [5.09, 14.14, 25.86], [2.81, 10.1, 26.66], [2.84, 14.14, 26.77], [5.04, 9.19, 26.73], [0.59, 10.96, 26.66], [0.61, 14.1, 27.64], [3.47, 12.12, 27.9], [5.69, 8.05, 28.78], [5.68, 12.06, 28.64], [2.08, 8.99, 28.54], [3.51, 15.29, 28.87], [2.01, 11.74, 29.48], [1.78, 4.13, 52.74], [2.43, 1.44, 52.74], [1.16, 5.72, 51.62], [3.05, 3.03, 51.62], [1.27, 2.69, 50.33], [2.95, 5.39, 50.33], [3.98, 5.48, 49.09], [0.23, 2.79, 49.09], [4.88, 1.5, 49.21], [5.05, 4.19, 49.2], [3.25, 5.41, 47.66], [0.97, 2.71, 47.66], [3.34, 3.18, 46.61], [0.92, 5.89, 46.63], [2.2, 1.68, 45.34], [2.02, 4.36, 45.35], [4.88, 4.37, 45.39], [5.06, 1.67, 45.39], [3.77, 5.89, 44.1], [0.48, 3.19, 44.13], [3.94, 2.72, 43.04], [0.29, 5.42, 43.05], [1.13, 5.52, 41.68], [3.09, 2.83, 41.68], [2.0, 1.55, 41.68], [2.24, 4.26, 41.68], [0.29, 5.42, 40.31], [3.93, 2.72, 40.31], [0.48, 3.18, 39.23], [3.78, 5.89, 39.24], [5.06, 1.68, 37.96], [4.88, 4.36, 37.97], [2.02, 4.37, 38.01], [2.2, 1.67, 38.01], [0.92, 5.89, 36.72], [3.33, 3.19, 36.75], [1.3, 2.67, 35.26], [3.25, 5.54, 35.86], [3.93, 5.52, 34.41], [0.1, 2.79, 34.19], [4.82, 1.5, 34.34], [4.93, 4.16, 34.43], [2.86, 5.2, 33.25], [0.66, 2.86, 32.66], [2.78, 3.13, 32.72], [0.87, 6.68, 31.03], [2.47, 1.94, 29.76], [2.51, 4.16, 30.84], [1.78, 14.91, 52.74], [2.43, 12.22, 52.74], [1.16, 0.34, 51.62], [3.05, 13.8, 51.62], [1.27, 13.46, 50.33], [2.95, 16.16, 50.33], [3.98, 0.1, 49.09], [0.23, 13.56, 49.09], [4.88, 12.27, 49.21], [5.05, 14.96, 49.2], [3.25, 0.02, 47.66], [0.97, 13.48, 47.66], [3.34, 13.96, 46.61], [0.92, 0.5, 46.63], [2.2, 12.45, 45.34], [2.02, 15.13, 45.35], [4.88, 15.14, 45.39], [5.06, 12.44, 45.39], [3.77, 0.51, 44.1], [0.48, 13.96, 44.13], [3.94, 13.49, 43.04], [0.29, 0.03, 43.05], [1.13, 0.13, 41.68], [3.09, 13.6, 41.68], [2.0, 12.32, 41.68], [2.24, 15.03, 41.68], [0.29, 0.03, 40.31], [3.93, 13.49, 40.31], [0.48, 13.96, 39.23], [3.78, 0.5, 39.24], [5.06, 12.45, 37.96], [4.88, 15.13, 37.97], [2.02, 15.14, 38.01], [2.2, 12.44, 38.01], [0.92, 0.51, 36.72], [3.33, 13.96, 36.75], [0.96, 13.6, 35.64], [3.12, 16.13, 35.67], [3.9, 0.11, 34.27], [0.1, 13.61, 34.29], [4.86, 12.24, 34.32], [4.88, 14.95, 34.12], [2.91, 0.3, 32.99], [1.0, 13.42, 32.94], [2.25, 14.86, 31.56], [5.02, 1.96, 30.49], [2.37, 12.3, 30.88], [0.58, 15.81, 30.84], [1.78, 9.52, 52.74], [2.43, 6.83, 52.74], [1.16, 11.11, 51.62], [3.05, 8.42, 51.62], [1.27, 8.08, 50.33], [2.95, 10.77, 50.33], [3.98, 10.87, 49.09], [0.23, 8.18, 49.09], [4.88, 6.88, 49.21], [5.05, 9.58, 49.2], [3.25, 10.8, 47.66], [0.97, 8.1, 47.66], [3.34, 8.57, 46.61], [0.92, 11.27, 46.63], [2.2, 7.06, 45.34], [2.02, 9.74, 45.35], [4.88, 9.75, 45.39], [5.06, 7.06, 45.39], [3.77, 11.28, 44.1], [0.48, 8.57, 44.13], [3.94, 8.1, 43.04], [0.29, 10.8, 43.05], [1.13, 10.9, 41.68], [3.09, 8.21, 41.68], [2.0, 6.94, 41.68], [2.24, 9.64, 41.68], [0.29, 10.8, 40.31], [3.93, 8.1, 40.31], [0.48, 8.57, 39.23], [3.78, 11.27, 39.24], [5.06, 7.06, 37.96], [4.88, 9.74, 37.97], [2.02, 9.75, 38.01], [2.2, 7.06, 38.01], [0.92, 11.28, 36.72], [3.33, 8.57, 36.75], [1.18, 7.89, 35.41], [3.06, 10.72, 35.53], [4.06, 10.79, 34.28], [0.21, 8.1, 34.15], [4.82, 6.86, 34.1], [5.17, 9.57, 34.43], [3.42, 10.62, 32.8], [0.88, 8.25, 32.67], [5.01, 10.17, 30.48], [1.34, 11.11, 32.64], [2.95, 6.76, 30.23], [2.32, 10.1, 29.77]], "relaxed_positions_A": [[3.56, 0.91, 7.74], [0.05, 3.97, 8.73], [5.61, 0.21, 8.7], [2.21, 4.77, 8.45], [3.59, 3.02, 8.68], [2.2, 0.08, 9.34], [5.08, 6.11, 9.51], [2.84, 2.01, 10.71], [2.87, 6.04, 10.47], [5.06, 1.16, 10.69], [0.66, 2.87, 10.62], [0.62, 6.07, 11.36], [3.48, 4.07, 11.7], [5.71, 16.13, 12.6], [5.71, 4.06, 12.58], [2.22, 0.84, 12.64], [3.48, 7.16, 12.56], [2.23, 4.04, 13.48], [5.08, 2.02, 13.72], [2.86, 6.06, 14.61], [2.86, 2.02, 14.61], [5.08, 5.17, 14.61], [0.63, 6.95, 14.61], [0.63, 2.02, 15.5], [3.48, 0.0, 15.74], [0.0, 4.04, 16.63], [0.0, 0.0, 16.63], [2.23, 4.93, 16.63], [3.48, 3.15, 16.63], [2.23, 0.0, 17.52], [5.08, 6.06, 17.76], [2.86, 2.02, 18.65], [2.86, 6.06, 18.65], [5.08, 1.13, 18.65], [0.63, 2.91, 18.65], [0.63, 6.06, 19.54], [3.48, 4.04, 19.78], [0.0, 0.0, 20.67], [0.0, 4.04, 20.67], [2.23, 0.89, 20.67], [3.48, 7.19, 20.67], [2.23, 4.04, 21.56], [5.08, 2.02, 21.8], [2.86, 6.06, 22.69], [2.86, 2.02, 22.69], [5.08, 5.17, 22.69], [0.63, 6.95, 22.69], [0.63, 2.02, 23.58], [3.48, 0.0, 23.82], [0.0, 4.04, 24.71], [5.71, 16.15, 24.72], [2.23, 4.95, 24.74], [3.49, 3.17, 24.7], [2.22, 16.14, 25.58], [5.09, 6.06, 25.91], [2.87, 2.01, 26.67], [2.85, 6.08, 26.83], [5.09, 1.11, 26.74], [0.64, 2.89, 26.7], [0.64, 6.01, 27.72], [3.56, 4.02, 27.94], [5.7, 0.02, 28.68], [0.06, 3.97, 28.78], [2.18, 0.81, 28.53], [3.47, 7.29, 28.87], [2.12, 3.56, 29.52], [3.56, 8.99, 7.74], [0.05, 12.05, 8.73], [5.61, 8.29, 8.7], [2.21, 12.85, 8.45], [3.59, 11.1, 8.68], [2.2, 8.16, 9.34], [5.08, 14.19, 9.51], [2.84, 10.09, 10.71], [2.87, 14.12, 10.47], [5.06, 9.24, 10.69], [0.66, 10.95, 10.62], [0.62, 14.15, 11.36], [3.48, 12.15, 11.7], [5.71, 8.06, 12.6], [5.71, 12.14, 12.58], [2.22, 8.92, 12.64], [3.48, 15.24, 12.56], [2.23, 12.12, 13.48], [5.08, 10.1, 13.72], [2.86, 14.14, 14.61], [2.86, 10.1, 14.61], [5.08, 13.25, 14.61], [0.63, 15.03, 14.61], [0.63, 10.1, 15.5], [3.48, 8.08, 15.74], [0.0, 12.12, 16.63], [0.0, 8.08, 16.63], [2.23, 13.01, 16.63], [3.48, 11.23, 16.63], [2.23, 8.08, 17.52], [5.08, 14.14, 17.76], [2.86, 10.1, 18.65], [2.86, 14.14, 18.65], [5.08, 9.21, 18.65], [0.63, 10.99, 18.65], [0.63, 14.14, 19.54], [3.48, 12.12, 19.78], [0.0, 8.08, 20.67], [0.0, 12.12, 20.67], [2.23, 8.97, 20.67], [3.48, 15.27, 20.67], [2.23, 12.12, 21.56], [5.08, 10.1, 21.8], [2.86, 14.14, 22.69], [2.86, 10.1, 22.69], [5.08, 13.25, 22.69], [0.63, 15.03, 22.69], [0.63, 10.1, 23.58], [3.48, 8.08, 23.82], [5.7, 12.13, 24.7], [5.7, 8.07, 24.73], [2.22, 13.02, 24.72], [3.48, 11.25, 24.7], [2.21, 8.05, 25.6], [5.08, 14.14, 25.87], [2.81, 10.1, 26.68], [2.84, 14.14, 26.76], [5.04, 9.2, 26.75], [0.58, 10.98, 26.68], [0.63, 14.11, 27.66], [3.49, 12.11, 27.9], [5.68, 8.06, 28.81], [5.7, 12.07, 28.68], [2.09, 9.0, 28.58], [3.5, 15.28, 28.87], [2.05, 11.73, 29.54], [1.78, 4.07, 52.78], [2.43, 1.38, 52.78], [1.16, 5.66, 51.65], [3.05, 2.96, 51.65], [1.27, 2.62, 50.37], [2.95, 5.32, 50.37], [3.98, 5.42, 49.13], [0.23, 2.72, 49.13], [4.88, 1.43, 49.24], [5.05, 4.12, 49.24], [3.25, 5.34, 47.7], [0.97, 2.64, 47.7], [3.34, 3.12, 46.65], [0.92, 5.82, 46.66], [2.21, 1.61, 45.38], [2.02, 4.29, 45.39], [4.88, 4.3, 45.43], [5.06, 1.6, 45.43], [3.78, 5.83, 44.14], [0.48, 3.12, 44.17], [3.94, 2.65, 43.08], [0.29, 5.35, 43.09], [1.13, 5.45, 41.72], [3.1, 2.76, 41.72], [2.0, 1.48, 41.72], [2.24, 4.19, 41.72], [0.29, 5.35, 40.35], [3.94, 2.65, 40.35], [0.48, 3.12, 39.27], [3.78, 5.82, 39.28], [5.06, 1.61, 38.0], [4.88, 4.29, 38.0], [2.02, 4.3, 38.04], [2.2, 1.6, 38.05], [0.92, 5.83, 36.76], [3.34, 3.12, 36.78], [1.27, 2.6, 35.42], [3.23, 5.45, 35.92], [3.96, 5.47, 34.48], [0.13, 2.74, 34.29], [4.82, 1.46, 34.42], [4.97, 4.12, 34.51], [2.91, 5.16, 33.29], [0.73, 2.81, 32.78], [2.83, 3.09, 32.76], [0.84, 6.63, 31.03], [2.49, 1.93, 29.78], [2.6, 4.09, 30.88], [1.78, 14.84, 52.78], [2.43, 12.15, 52.78], [1.16, 0.27, 51.65], [3.05, 13.74, 51.65], [1.27, 13.4, 50.37], [2.95, 16.09, 50.37], [3.98, 0.03, 49.13], [0.23, 13.49, 49.13], [4.88, 12.2, 49.24], [5.05, 14.9, 49.24], [3.25, -0.04, 47.7], [0.97, 13.42, 47.7], [3.34, 13.89, 46.65], [0.92, 0.43, 46.66], [2.21, 12.38, 45.38], [2.02, 15.06, 45.39], [4.88, 15.07, 45.43], [5.06, 12.37, 45.43], [3.78, 0.44, 44.14], [0.48, 13.89, 44.17], [3.94, 13.42, 43.08], [0.29, -0.04, 43.09], [1.13, 0.06, 41.72], [3.1, 13.53, 41.72], [2.0, 12.25, 41.72], [2.24, 14.96, 41.72], [0.29, -0.04, 40.35], [3.94, 13.42, 40.35], [0.48, 13.89, 39.27], [3.78, 0.43, 39.28], [5.06, 12.38, 38.0], [4.88, 15.06, 38.0], [2.02, 15.07, 38.04], [2.2, 12.37, 38.05], [0.92, 0.44, 36.76], [3.34, 13.89, 36.78], [1.0, 13.51, 35.67], [3.12, 16.1, 35.75], [3.9, 0.07, 34.35], [0.1, 13.55, 34.33], [4.83, 12.2, 34.4], [4.89, 14.91, 34.26], [2.94, 0.24, 33.06], [0.92, 13.42, 32.93], [2.19, 14.88, 31.61], [5.04, 1.9, 30.52], [2.46, 12.28, 30.93], [0.61, 16.03, 30.92], [1.78, 9.45, 52.78], [2.43, 6.76, 52.78], [1.16, 11.04, 51.65], [3.05, 8.35, 51.65], [1.27, 8.01, 50.37], [2.95, 10.7, 50.37], [3.98, 10.8, 49.13], [0.23, 8.11, 49.13], [4.88, 6.82, 49.24], [5.05, 9.51, 49.24], [3.25, 10.73, 47.7], [0.97, 8.03, 47.7], [3.34, 8.5, 46.65], [0.92, 11.21, 46.66], [2.21, 6.99, 45.38], [2.02, 9.67, 45.39], [4.88, 9.69, 45.43], [5.06, 6.99, 45.43], [3.78, 11.21, 44.14], [0.48, 8.5, 44.17], [3.94, 8.03, 43.08], [0.29, 10.74, 43.09], [1.13, 10.83, 41.72], [3.1, 8.15, 41.72], [2.0, 6.87, 41.72], [2.24, 9.57, 41.72], [0.29, 10.74, 40.35], [3.94, 8.04, 40.35], [0.48, 8.5, 39.27], [3.78, 11.21, 39.28], [5.06, 6.99, 38.0], [4.88, 9.67, 38.0], [2.02, 9.69, 38.04], [2.2, 6.99, 38.05], [0.92, 11.21, 36.76], [3.34, 8.5, 36.78], [1.2, 7.84, 35.51], [3.07, 10.65, 35.61], [4.07, 10.73, 34.35], [0.23, 8.06, 34.23], [4.83, 6.82, 34.25], [5.19, 9.52, 34.54], [3.45, 10.51, 32.87], [0.89, 8.19, 32.77], [5.04, 10.19, 30.56], [1.36, 11.04, 32.71], [2.95, 6.7, 30.23], [2.39, 10.09, 29.8]], "largest_force_eV_per_A": 0.067}, "notes_on_the_results": {"warnings": ["Alone, the slab of PtP₂ has states deep in its gap, as a face that isn't fully reconstructed does. Its bare levels, the dipole and the work may therefore be far from a real surface's, and so may the line-up where the crystals hardly bond.", "Bi₂SiO₅'s bare levels, and so the dipole, are those of its partly filled plane, and may be far from a real surface's. So may the line-up, where the crystals hardly bond.", "The joined cell has next to no gap in r²SCAN, so the offsets depend on how the states there are filled.", "The joined cell has rearranged, moving an atom of Bi in Bi₂SiO₅ by 2.7 Å, and another search could end elsewhere.", "The crystals have begun to react or mix, and the values include that. These atoms have lost at least half of their shortest bonds to their own crystal, and are bonded to the other: 4 O of Bi₂SiO₅ (from Bi to P) and 1 Bi of Bi₂SiO₅ (from O to Pt).", "The comparison with measurements had no search of the whole zone, and took every spin–orbit shift from r²SCAN, so it doesn't test how the edges of PtP₂ and Bi₂SiO₅ are found here."], "why_null": "Values of bare_ionisation_energy_eV, bare_electron_affinity_eV and interface_dipole_eV that aren't known to be sound are left out."}, "run_times": ["structure search with the learned potential PET-MAD and D3 (276 atoms): 843 s on 16 vCPUs (AMD EPYC).", "r²SCAN+rVV10 potentials and edges of a bulk crystal in our DFT code, 2 runs (12 to 16 atoms): 4 to 6 s each on 16 vCPUs (AMD EPYC).", "HSE06 band edges of a bulk crystal in our DFT code, 2 runs (12 to 16 atoms): 7 to 21 s each on 16 vCPUs (AMD EPYC).", "r²SCAN+rVV10 relaxation of a slab in our DFT code (276 atoms): 1,275 s on 60 vCPUs (Intel Xeon).", "r²SCAN+rVV10 single point of a slab in our DFT code (276 atoms): 321 s on 60 vCPUs (Intel Xeon).", "r²SCAN+rVV10 relaxation of a slab in our DFT code, 2 runs (132 to 144 atoms): 347 to 574 s each on 16 vCPUs (AMD EPYC, Intel Xeon).", "r²SCAN+rVV10 single point of a slab in our DFT code, 2 runs (132 to 144 atoms): 92 to 127 s each on 16 vCPUs (AMD EPYC).", "HSE06 band edges of PtP₂, at listed points and over the zone, in our DFT code (12 atoms): 14 s on 16 vCPUs (AMD EPYC).", "HSE06 band edges of PtP₂ over the zone, without and with spin–orbit coupling, each started from r²SCAN, in our DFT code (12 atoms): 183 s on 16 vCPUs (Intel Xeon).", "HSE06 band edges of Bi₂SiO₅, at listed points and over the zone, in our DFT code (16 atoms): 19 s on 16 vCPUs (AMD EPYC).", "HSE06 band edges of Bi₂SiO₅ over the zone, without and with spin–orbit coupling, each started from r²SCAN, in our DFT code (16 atoms): 125 s on 16 vCPUs (Intel Xeon)."]}